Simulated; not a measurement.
{"property": "nucleation of a metal on a surface: a small cluster, flat against heaped", "metal": "Sn", "atoms": 6, "substrate": "bare ZrN(100)", "series": ["Sn clusters on bare ZrN(100), by the number of atoms", "Clusters of 6 atoms on bare ZrN(100), by the metal", "Clusters of 6 Sn atoms, by the substrate"], "slab": "The slab was cut from the bulk crystal, with 4 atomic layers. The lowest 2 are held at the bulk's places. Its cell has 104 atoms. ", "method": "Plane-wave PAW DFT, with a dipole correction, a 3×3 k-mesh and 0.15 eV of Gaussian smearing, from which the energies are extrapolated to none. r²SCAN+rVV10 (cutoff 510 eV) chose the structures. RPBE (510 eV) and PBEsol (510 eV) relaxed those again wherever they give a value, with no wider search. All are on r²SCAN+rVV10's lattice. In the DFT code each final energy had a search for lower electronic states with collinear spins, which doesn't try every magnetic order. There is no spin–orbit, zero-point or thermal term, and no vibrations were calculated. The free atom is in each method's lowest state, which needn't be the real atom's.", "search": "The learned potentials PET-MAD-S v1.6.0 and PET-OMat-S v1.0.0 (with D3) and a third one relaxed 490 random, grown and altered starts, and any that split or came within 4.3 Å of its periodic image was dropped. r²SCAN+rVV10 at 450 eV on a 2×2 k-mesh shifted off Γ began to relax 20 of their low structures, and went on with 8, of which 3 had the full settings. A potential also chose some of the relaxations' steps, but every structure here ends on DFT's own forces (at most 0.06 eV/Å, or 0.08 in the other relaxed methods).", "definitions": "A cluster is heaped if an atom sits on top of others, or stands over 1.2 Å above one and clearly further from the slab, so an upright one counts. Any other is called flat, and can be tilted, puckered or even three-dimensional. Either may be a saddle. One under which a bond of the slab has parted counts apart, as reacted. Reactions, alloying and defects weren't searched for. But for their difference, the energies are of the lower of flat and heaped, and a positive binding is a gain.", "known_errors": "This method missed our own marks against measurements. In r²SCAN+rVV10, dimers' binding on metals had a median error of 47% (0.09 eV; always guessing the measured median gives 34%), too strong in 6 of 14, with the right sign in 10 of 11 changes over 0.1 eV. Lone atoms' binding, nearly all on metals, had a median error of 26% (0.53 eV; always guessing the measured median gives 15%), too strong in 21 of 26, with the right sign in 48 of 62 changes over 0.1 eV. Whether the flat cluster of six is the lower gave the observed wetting in 50 of 59 pairs, and wrongly said 'wets' in 9 and 'does not wet' in 0, while guessing that metals alone are wetted gets 50. No nitride, silica or passivated face was among these. A search of twice the effort from another seed, on 25 random pairs of this sort, ended over 0.1 eV lower for 8 of 129 structures and as much higher for 1 (by at most 1.2 eV, or 11% of that one's binding against free atoms). It found 6 forms that the first hadn't, and missed 3. With a denser mesh (and a metal one layer thicker) or a wider sheet, the binding per atom of 12 clusters of four against free atoms moved by at most 0.09 eV (2%). Heaped less flat moved by at most 0.11 eV (10% of its mean size), but for one case whose new search missed the lowest heap, by 2.0 eV.", "doubts": ["Some of these results are doubtful; see the notes after them."], "note": "Its flat form's atoms differ in height by 1.1 Å, so that form isn't a level layer.", "energies_eV": {"heaped less flat, for the whole cluster (positive if flat is lower)": {"r²SCAN+rVV10": 0.31, "RPBE": 0.3, "PBEsol": 0.06}, "binding per atom, against lone adatoms": {"r²SCAN+rVV10": -0.27, "RPBE": -0.11, "PBEsol": -0.1}, "binding of the last atom, against a lone adatom": {"r²SCAN+rVV10": -0.63, "RPBE": -0.29, "PBEsol": -0.47}, "binding per atom, against free atoms": {"r²SCAN+rVV10": 3.62, "RPBE": 2.74, "PBEsol": 3.6}, "binding against two clusters, of 4 and 2 atoms": {"r²SCAN+rVV10": -0.42, "RPBE": -0.14, "PBEsol": -0.62}, "binding against two clusters, of 3 and 3 atoms": {"r²SCAN+rVV10": -0.53, "RPBE": -0.2, "PBEsol": -0.64}}, "agreement_on_the_sign": {"heaped less flat, for the whole cluster (positive if flat is lower)": "all 3 methods agree", "binding per atom, against lone adatoms": "all 3 methods agree"}, "structures_in_r²SCAN+rVV10": {"surface_cell_ang": [[11.67, 0.0], [0.0, 11.67]], "flat": {"shape": "three-dimensional", "raised_atoms": 0, "distances_between_neighbours_ang": [2.86, 2.86, 2.87, 2.87, 2.89], "each_atom's_nearest_in_the_slab_ang": ["N 2.33", "N 2.33", "Zr 3.34", "N 2.33", "N 2.33", "Zr 3.34"], "heights_over_the_clean_slab's_highest_atom_but_H_ang": [2.15, 2.15, 3.26, 2.15, 2.15, 3.25], "largest_move_of_a_slab_atom_but_H_ang": 0.23, "bader_charge_e": -1.63, "atoms'_Hirshfeld_moments_muB": [0.0, 0.0, 0.0, 0.0, 0.0, 0.0], "moment_of_the_cell_muB": 0.0, "work_function_eV": 4.1, "binding_within_the_cluster_lifted_off_and_frozen_eV": 10.4, "binding_of_that_frozen_cluster_to_the_slab_eV": 11.33, "distance_to_its_periodic_image_ang": 6.9, "atoms_from_its_middle_ang": ["Sn -2.91 1.90 -0.37", "Sn -1.96 -2.87 -0.37", "Sn -1.42 -0.29 0.74", "Sn 2.91 -1.90 -0.37", "Sn 1.96 2.87 -0.37", "Sn 1.42 0.29 0.74"], "nearest_slab_atoms_ang": ["N 2.67 -1.77 -2.68", "N -2.67 1.77 -2.68", "N 1.78 2.67 -2.68", "N -1.79 -2.67 -2.68", "Zr -4.97 1.34 -2.58", "Zr 4.97 -1.34 -2.58", "Zr -4.08 -3.16 -2.59", "Zr 4.08 3.16 -2.59", "Zr 1.34 4.97 -2.59", "Zr -1.34 -4.97 -2.59", "Zr 3.15 -4.07 -2.60", "Zr -3.15 4.07 -2.60", "Zr -2.28 -0.46 -2.49", "Zr -0.45 2.25 -2.43", "Zr 0.45 -2.25 -2.43", "Zr 2.28 0.46 -2.49"]}, "heaped": {"shape": "three-dimensional", "raised_atoms": 1, "distances_between_neighbours_ang": [2.81, 2.88, 2.89, 3.21, 3.46], "each_atom's_nearest_in_the_slab_ang": ["N 2.35", "N 2.31", "N 2.24", "N 2.34", "N 2.38", "Zr 3.46"], "heights_over_the_clean_slab's_highest_atom_but_H_ang": [2.18, 2.21, 2.05, 2.17, 2.19, 3.49], "largest_move_of_a_slab_atom_but_H_ang": 0.21, "bader_charge_e": -1.26, "atoms'_Hirshfeld_moments_muB": [0.0, 0.0, 0.0, 0.0, 0.0, 0.0], "moment_of_the_cell_muB": 0.0, "work_function_eV": 3.8, "binding_within_the_cluster_lifted_off_and_frozen_eV": 9.88, "binding_of_that_frozen_cluster_to_the_slab_eV": 11.53, "distance_to_its_periodic_image_ang": 6.1, "atoms_from_its_middle_ang": ["Sn -0.92 1.79 -0.20", "Sn -2.49 -1.29 -0.17", "Sn -4.29 -3.95 -0.33", "Sn 3.96 2.69 -0.21", "Sn 2.12 -0.84 -0.19", "Sn 1.63 1.60 1.11"], "nearest_slab_atoms_ang": ["N -4.26 -3.92 -2.57", "N -2.48 -1.23 -2.48", "N 3.77 2.33 -2.52", "N -0.64 1.42 -2.50", "N 2.01 -0.28 -2.50", "Zr 2.48 -2.63 -2.45", "Zr -1.16 3.77 -2.47", "Zr 3.37 4.68 -2.45", "Zr 6.07 2.82 -2.46", "Zr -2.99 1.05 -2.41", "Zr -6.54 -4.36 -2.45", "Zr -4.76 -1.64 -2.40", "Zr -3.83 -6.20 -2.46", "Zr -1.97 -3.54 -2.41", "Zr -0.21 -0.84 -2.33", "Zr 4.28 0.10 -2.40", "Zr 1.55 1.99 -2.34"]}}, "lone_adatom": {"binding_against_the_free_atom_eV": {"r²SCAN+rVV10": 3.89, "RPBE": 2.84, "PBEsol": 3.7}, "in_r²SCAN+rVV10": {"each_atom's_nearest_in_the_slab_ang": ["N 2.24"], "heights_over_the_clean_slab's_highest_atom_but_H_ang": [2.04], "largest_move_of_a_slab_atom_but_H_ang": 0.19, "bader_charge_e": -0.59, "atoms'_Hirshfeld_moments_muB": [0.0], "moment_of_the_cell_muB": 0.0, "work_function_eV": 2.96}}, "free_atom's_unpaired_electrons": {"r²SCAN+rVV10": 2.0, "RPBE": 2.0, "PBEsol": 2.0}, "clean_slab_in_r²SCAN+rVV10": {"work_function_eV": 2.29}, "other_runs": "Those of the lone adatom, the clean slab and the other references are in this pair's record of two atoms, and each smaller cluster's in its own.", "notes_on_the_results": {"doubts": ["The program questioned the state or energy of the heaped cluster of 5 in RPBE (density_in_vacuum), the heaped cluster in RPBE (density_in_vacuum) and the free atom in PBEsol (fractionally_occupied_shell)."]}, "run_times": ["relaxations with a learned potential, and not DFT, 5 runs (110 atoms): 1 to 23 s each on one shared H100.", "search for a cluster's structures on the learned potential PET-MAD-S v1.6.0 (110 atoms): 477 s on 8 vCPUs (AMD EPYC).", "search for a cluster's structures on the learned potential PET-OMat-S v1.0.0 (110 atoms): 397 s on 8 vCPUs (AMD EPYC).", "r²SCAN+rVV10 points of a first look at a cluster, in the DFT code, 7 runs (110 atoms): 109 to 342 s each on 8 vCPUs (AMD EPYC, Intel Xeon).", "r²SCAN+rVV10 points of a first look at a cluster (first steps chosen on PET-MAD-S v1.6.0, corrected to them), in the DFT code, 7 runs (110 atoms): 121 to 193 s each on 8 vCPUs (AMD EPYC, Intel Xeon).", "r²SCAN+rVV10 points of a first look at a cluster (first steps chosen on PET-OMat-S v1.0.0, corrected to them), in the DFT code, 6 runs (110 atoms): 109 to 496 s each on 8 vCPUs (AMD EPYC, Intel Xeon).", "r²SCAN+rVV10 points that relax a cluster (first steps chosen on PET-MAD-S v1.6.0, corrected to them), in the DFT code, 3 runs (110 atoms): 131 to 712 s each on 8 vCPUs (AMD EPYC, Intel Xeon).", "r²SCAN+rVV10 points that relax a cluster (first steps chosen on PET-OMat-S v1.0.0, corrected to them), in the DFT code (110 atoms): 127 s on 8 vCPUs (AMD EPYC).", "r²SCAN+rVV10 points that relax a cluster, in the DFT code (110 atoms): 409 s on 8 vCPUs (Intel Xeon).", "r²SCAN+rVV10 points that relax a cluster, with the search for lower states (first steps chosen on PET-MAD-S v1.6.0, corrected to them), in the DFT code, 2 runs (110 atoms): 813 to 1,193 s each on 32 vCPUs (AMD EPYC).", "r²SCAN+rVV10 points that relax a cluster, with the search for lower states, in the DFT code (110 atoms): 1,345 s on 32 vCPUs (AMD EPYC).", "RPBE points that relax a cluster, with the search for lower states (first steps chosen on PET-MAD-S v1.6.0, corrected to them), in the DFT code, 2 runs (110 atoms): 311 to 359 s each on 32 vCPUs (AMD EPYC).", "PBEsol points that relax a cluster, with the search for lower states (first steps chosen on PET-MAD-S v1.6.0, corrected to them), in the DFT code, 2 runs (110 atoms): 795 to 904 s each on 32 vCPUs (Intel Xeon).", "r²SCAN+rVV10 single points of a cluster lifted off its slab, with the search for lower states, in the DFT code, 2 runs (6 atoms): 182 to 265 s each on 8 vCPUs (AMD EPYC 9755)."]}